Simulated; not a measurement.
{"formula": "La2Ni15Au2", "space_group": "R-3m", "property": "orbital make-up of the electronic states", "method": {"name": "r²SCAN, with Löwdin's projections of the states", "program": "our DFT code", "known_error": "In our tests on 61 crystals, our DFT code and VASP agreed within 0.05 eV on a centre and 1 point on a share nine times in ten, but another choice of orbitals often changes a share by 10 to 60% of itself, and typically moves a centre by 0.1 eV, or by 0.3 for an early metal's d and 0.7 for a metal's p."}, "notes": ["Our DFT code projects the states on free atoms' orbitals, made orthogonal by Löwdin's method, and our own script averages over energy, so counts and shares are approximate.", "A shell's centre is the mean energy of the middle 80% of its filled states, over all its element's atoms, and its marks are the means around their 10% and 90% points. Its count includes its share of the bonds, so a formally empty shell has one too.", "Energies are from the Fermi level, and states are counted down to −12 eV, or −17 for La 5d. A shell may have gaps between its marks, so its centre is a mean and needn't be a level. Weight in a distant band can pull a mark far out, and the centre too.", "Densities of states are of both spins, and are converged to about 5%, except beside narrow peaks and in dips. Those at the Fermi level are averaged over about 0.1 eV, so beside a steep edge they take in its tail.", "The rest of the states lies in shells that aren't named, such as most elements' outer s, or in no orbital, as between the atoms. Most metals' empty p shells aren't projected on, so their neighbours' counts and shares take in part of that weight.", "The d shell of La is wide enough to take in part of the neighbours' states, so its weight in the filled states and at the Fermi level can be too high.", "The f shell of La is empty in the free atom, so its count is mixed in from other states, and its weight in the filled states and at the Fermi level depends much on the projection.", "These states are calculated without spin–orbit coupling, which would split Au 5d.", "The remaining notes are on the crystal's structure and ground state.", "r²SCAN can give a metal moments that are too large, or that the real one lacks, and can choose the wrong order."], "values": {"filled_shells": {"La 5d": {"electrons_per_atom": 2.5, "centre_eV": -2.91, "lower_mark_eV": -5.5, "upper_mark_eV": -1.0}, "La 4f": {"electrons_per_atom": 0.2, "centre_eV": -1.9, "lower_mark_eV": -3.9, "upper_mark_eV": -0.5}, "Ni 3d": {"electrons_per_atom": 8.8, "centre_eV": -1.9, "lower_mark_eV": -3.6, "upper_mark_eV": -0.6}, "Au 5d": {"electrons_per_atom": 9.6, "centre_eV": -5.37, "lower_mark_eV": -6.4, "upper_mark_eV": -2.3}}, "states_at_the_fermi_level_per_eV_per_atom": 1.16, "mean_states_per_eV_per_atom_in_ranges_from_the_fermi_level": {"−1.5 to 0 eV": 2.01, "−0.3 to 0 eV": 1.05, "0 to 0.3 eV": 0.87, "0 to 1.5 eV": 0.58}, "shares_at_the_fermi_level_percent": {"Ni 3d": 86, "La 5d": 3, "Au 5d": 2, "the rest": 9}, "states_at_the_fermi_level_per_eV_per_atom_of_its_element": {"La 5d": 0.28, "La 4f": 0.046, "Ni 3d": 1.26, "Au 5d": 0.21}}, "structure": {"cell": {"a": 8.499, "c": 12.263}, "sites": [["La", "6c", 0, 0, 0.3488], ["Ni", "9d", 0.5, 0, 0.5], ["Ni", "18f", 0.2944, 0, 0], ["Ni", "18h", 0.168, 0.832, 0.1778], ["Au", "6c", 0, 0, 0.1075]], "relaxed_in": "r²SCAN", "starting_structure": "a guess, made by putting other elements into a known structure and scaling its cell"}, "ground_state": {"method": "r²SCAN", "program": "our DFT code", "energy_above_hull_meV_per_atom": 103, "magnetic_order": "ferromagnetic"}, "notes_on_the_results": {"notes": ["Within 1.5 eV of the Fermi level the density of states, per eV and atom and averaged over about 0.1 eV, is highest (2.67) at −1.30 eV. Within 1.5 eV of the Fermi level it is lowest (0.34) at +1.00 eV."]}, "run_times": {"this_property": ["Our DFT code, r²SCAN single point with density of states (19 atoms, 6×6×6 k-mesh, 11×11×11 k-mesh for the density of states, spin-polarised): 3.5 min on 16 vCPUs (Intel Xeon)."]}}